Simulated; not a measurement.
{"formula": "FePa2S6", "space_group": "P2_1/c", "property": "Bader charges", "method": {"name": "r²SCAN, with Bader's analysis of the density", "program": "our DFT code", "known_error": "In our tests on over 100 crystals, our DFT code's and VASP's mean charges of an element differed by 0.01 e in the median, and by about 0.3 e at most, in perchlorates, where our DFT code's match a calculation with all the electrons."}, "notes": ["Sites are numbered by element in the order of the structure's list, and are given only where an element's atoms differ by 0.05 e or more.", "A Bader charge is not an oxidation state: in a salt it's usually smaller, and in an alloy it also counts how the atoms share the space.", "Our own script averages the atoms' charges, and gives any maximum of the density on a bond between two like atoms of a non-metal or metalloid to those atoms.", "The values leave out spin–orbit coupling.", "The remaining notes are on the crystal's structure and ground state.", "Few compounds of Pa have been made, so a missing competing phase is likelier than usual.", "r²SCAN can choose the wrong magnetic order, or give one to a crystal that really has none."], "caution": "The crystal's structure or ground state is in some doubt; see the notes after the results.", "values": {"mean_charges_e": {"Fe": 1.12, "Pa": 2.33, "S": -0.96}, "charges_of_unlike_sites_e": {"S1": -0.99, "S2": -0.97, "S3": -0.92}, "mean_basin_volumes_Å3": {"Fe": 9.9, "Pa": 18.1, "S": 22.8}}, "structure": {"cell": {"a": 6.149, "b": 6.929, "c": 10.55, "beta": 125.49}, "sites": [["Fe", "2a", 0, 0, 0], ["Pa", "4e", 0.1964, 0.1318, 0.7425], ["S", "4e", 0.0976, 0.1801, 0.4391], ["S", "4e", 0.273, 0.6672, 0.4361], ["S", "4e", 0.4023, 0.0359, 0.2559]], "relaxed_in": "r²SCAN", "starting_structure": "a guess, made by putting other elements into another crystal's structure, and relaxing or resizing it with learned potentials"}, "ground_state": {"method": "r²SCAN", "program": "our DFT code", "energy_above_hull_meV_per_atom": 0, "magnetic_order": "antiferromagnetic"}, "notes_on_the_results": {"notes": ["The remaining notes are on the crystal's structure and ground state.", "Without a U, the gap in r²SCAN of a compound with moments on an open d shell can be several times too narrow."]}, "run_times": {"this_property": ["Our DFT code, r²SCAN single point with Bader charges (18 atoms, 120 k-points, spin-polarised): 86 s on 16 vCPUs (Intel Xeon)."]}}